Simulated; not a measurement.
{"title": "Ge dissolved in TaB₂", "series": ["Ge in conducting borides, oxides and phosphides, between the sites", "Ge in conducting borides, oxides and phosphides, on a metal's site", "Ge in conducting borides, oxides and phosphides, on a non-metal's site", "Guests in TaB₂, between the sites", "Guests in TaB₂, on the B site", "Guests in TaB₂, on the Ta site"], "method": "Plane-wave PAW DFT in our DFT code, in a neutral periodic cell of the ideal crystal, of fixed size, at 0 K, with no zero-point energy or spin–orbit coupling. The learned potentials PET-MAD-S 1.6 and PET-OMat-S 1.0 proposed starting structures, and give none of the values. r²SCAN relaxed them with quicker settings: a 2×2×2 k-mesh, a smearing of 0.2 eV, coarser grids, larger cores for a host's late metals, and plane waves that fade out around 390 eV. r²SCAN's energies are single points at those structures, on a 6×6×5 mesh (interpolated from a coarser one) with that cutoff at 390 eV and a search for lower electronic and magnetic states, and are extrapolated from a smearing of 0.1 eV to none. PBEsol, RPBE and optB86b-vdW gave single points on the coarse mesh, with spin only where r²SCAN has moments and with those structures stretched to each one's own lattice, and take r²SCAN's correction for the mesh. Tantalum has 13 valence electrons.", "definitions": "A solution energy is that of putting one guest atom in the crystal, and is positive where that costs energy. The guest comes from diamond-cubic Ge. A removed host atom joins its own pure element (body-centred cubic Ta; α-rhombohedral B), so energies for different sites aren't for one equilibrium. A relaxation volume is by how much the defect would swell the crystal at a fixed shape (which the bulk modulus also assumes), from the cell's pressure. The strain energy is roughly what that swelling would take off the solution energy, and hasn't been taken off.", "known_errors": "These solution energies haven't been checked against measurements. In tests, a final mesh 1.6 times as dense moved 9 solution energies by 0.03 eV on average (0.9% of their size, and 0.06 eV at most). Cells of twice the size moved 15 solution energies by 0.05 eV on average (1.4% of their size, and 0.19 eV at most). VASP in our DFT code's place moved 9 solution energies by 0.01 eV on average (0.3% of their size, and 0.03 eV at most).", "host": {"name": "TaB₂", "structure": "AlB₂ type", "space_group": "P6/mmm (191)", "r²SCAN lattice constants, Å": [3.09, 3.09, 3.304], "r²SCAN bulk modulus, GPa": 315, "supercell": "192 sites, at least 12.36 Å from their images", "formation energy, eV per atom": {"r²SCAN": -0.68, "PBEsol": -0.71, "RPBE": -0.63, "optB86b-vdW": -0.66}, "r²SCAN mean Bader charges, e": {"Ta": 1.53, "B": -0.76}}, "sites": {"on the Ta site": {"solution energy, eV": {"against pure Ta": {"r²SCAN": 5.1, "PBEsol": 4.62, "RPBE": 4.42, "optB86b-vdW": 4.51}}, "agreement": "r²SCAN, PBEsol, RPBE and optB86b-vdW put it from 4.42 to 5.10 eV, a spread of 13% of r²SCAN's value.", "in r²SCAN": {"guest's nearest atoms' distances, Å": {"B": [2.42, 2.43, 2.43, 2.43, 2.43, 2.43, 2.44, 2.44, 2.44, 2.44, 2.45, 2.45], "Ta": [3.1, 3.1, 3.11, 3.12, 3.13, 3.13]}, "guest's Bader charge, e": 0.78, "guest's Bader volume, Å³": 10.9, "guest's moment, μB": 0.0, "relaxation volume, Å³": 3.3, "those distances in the perfect crystal, Å": {"B": [2.43, 2.43, 2.43, 2.43, 2.43, 2.43, 2.43, 2.43, 2.43, 2.43, 2.43, 2.43], "Ta": [3.09, 3.09, 3.09, 3.09, 3.09, 3.09]}, "guest's distance from the site, Å": 0.02, "largest move of a host atom, Å": 0.05, "strain energy of the fixed cell, eV": 0.01, "atoms around the guest (x y z from it, Å)": "B -1.53 -0.88 1.66; B -1.53 -0.88 -1.66; B 0.02 -1.77 1.66; B 0.02 -1.77 -1.66; B -1.53 0.90 1.66; B -1.53 0.90 -1.66; B 1.56 -0.88 1.66; B 0.02 1.79 -1.66; B 1.56 -0.88 -1.66; B 0.02 1.79 1.66; B 1.56 0.90 1.66; B 1.56 0.90 -1.66; Ta -1.55 -2.68 0.00; Ta -3.10 0.01 0.00; Ta 1.58 -2.68 0.00; Ta -1.54 2.71 0.00; Ta 3.13 0.01 0.00; Ta 1.58 2.71 0.00; Ta 0.02 0.01 3.36; Ta 0.02 0.01 -3.36"}}, "on the B site": {"solution energy, eV": {"against pure B": {"r²SCAN": 5.3, "PBEsol": 5.18, "RPBE": 5.2, "optB86b-vdW": 5.16}}, "agreement": "r²SCAN, PBEsol, RPBE and optB86b-vdW put it from 5.16 to 5.30 eV, a spread of 3% of r²SCAN's value.", "in r²SCAN": {"guest's nearest atoms' distances, Å": {"B": [1.97, 1.97, 1.98]}, "guest's Bader charge, e": -0.69, "guest's Bader volume, Å³": 12.9, "guest's moment, μB": 0.0, "relaxation volume, Å³": 12.4, "those distances in the perfect crystal, Å": {"B": [1.78, 1.78, 1.78]}, "guest's distance from the site, Å": 0.0, "largest move of a host atom, Å": 0.19, "strain energy of the fixed cell, eV": 0.09, "atoms around the guest (x y z from it, Å)": "B 1.71 0.98 0.00; B -1.71 0.98 0.00; B 0.00 -1.98 0.00; Ta -1.62 -0.94 -1.78; Ta 1.61 -0.94 -1.78; Ta 1.61 -0.94 1.78; Ta -1.62 -0.94 1.78; Ta 0.00 1.87 1.79; Ta 0.00 1.87 -1.79; B 1.56 2.69 0.00; B -1.56 2.69 0.00; B 1.56 -2.70 0.00; B -1.56 -2.70 0.00; B 3.12 -0.01 0.00; B -3.12 -0.01 0.00; B 0.00 0.00 -3.32; B 0.00 0.00 3.32"}}, "added, as an interstitial": {"solution energy, eV": {"r²SCAN": 9.86, "PBEsol": 9.83, "RPBE": 9.49, "optB86b-vdW": 9.6}, "agreement": "r²SCAN, PBEsol, RPBE and optB86b-vdW put it from 9.49 to 9.86 eV, a spread of 4% of r²SCAN's value.", "in r²SCAN": {"form": "The guest is on a site of B, 0.07 Å from its centre. Empty or shared site: B (1.7 Å from the guest). An atom of B (2.0 Å from the guest) lies off the sites, 1.57 Å from an atom of B. An atom of B (2.0 Å from the guest) lies off the sites, 1.57 Å from an atom of B.", "guest's nearest atoms' distances, Å": {"B": [1.97, 1.97, 2.01, 2.01]}, "guest's moment, μB": 0.0, "relaxation volume, Å³": 23.5, "atoms around the guest (x y z from it, Å)": "B -1.68 1.03 0.00; B 1.68 1.03 0.00; B 0.00 -1.85 -0.78; B 0.00 -1.85 0.78; Ta 0.00 1.94 -1.78; Ta 0.00 1.94 1.78; Ta -1.63 -0.82 -1.92; Ta 1.63 -0.82 1.92; Ta -1.63 -0.82 1.92; Ta 1.63 -0.82 -1.92; B -1.42 -2.56 0.00; B 1.42 -2.56 0.00; B -3.10 0.05 0.00; B 3.10 0.05 0.00; B 1.56 2.75 0.00; B -1.56 2.75 0.00; B 0.00 0.08 3.36; B 0.00 0.08 -3.36; B -3.01 -1.70 0.00; B 3.01 -1.70 0.00", "strain energy of the fixed cell, eV": 0.31}}}, "notes_on_the_results": {"doubts": ["In r²SCAN this ideal crystal would gain by forming vacancies at any chemical potentials, so a real one probably differs from it, and nothing is given for an equilibrium."]}, "run_times": ["r²SCAN relaxation of the perfect supercell, in our DFT code (192 atoms): 106 s on 16 vCPUs (AMD EPYC).", "r²SCAN single points at the full cutoff, on the fine mesh with a search for lower electronic states, and on the coarse mesh, in our DFT code (192 atoms): 793 s on 16 vCPUs (AMD EPYC).", "single points in PBEsol, RPBE, optB86b-vdW, in our DFT code (192 atoms): 202 s on 8 vCPUs (AMD EPYC).", "relaxations of a reference crystal or molecule in each functional, in our DFT code, 8 runs (1 to 36 atoms): 5 to 49 s each on 8 vCPUs (AMD EPYC).", "a search for single sites' forms with the learned potential PET-OMat-S 1.0, which only proposes structures, 2 runs (192 atoms): 111 to 126 s each on 4 vCPUs (AMD EPYC).", "r²SCAN relaxations of one site, in our DFT code, 2 runs (192 atoms): 104 to 118 s each on 8 vCPUs (AMD EPYC 9755).", "r²SCAN single points at the full cutoff, on the fine mesh with a search for lower electronic states, and on the coarse mesh, in our DFT code, 8 runs (192 to 193 atoms): 31 to 41 s each on one H100.", "single points in PBEsol, RPBE, optB86b-vdW, in our DFT code, 3 runs (192 to 193 atoms): 10 to 34 s each on one H100.", "a search for forms and paths with the learned potential PET-OMat-S 1.0, which only proposes structures (193 atoms): 3,505 s on 8 vCPUs (Intel Xeon).", "a stretch of the search for the lowest path, which is many r²SCAN relaxations and elastic bands, in our DFT code (193 atoms): 1,199 s on one H100."]}